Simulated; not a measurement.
{"film": "amorphous In–Zn oxide (In:Zn = 1:3)", "defect": "an added N₂ molecule", "series": "N₂ molecules in amorphous In–Zn oxide (In:Zn = 1:3), from site to site", "method": "Plane-wave PAW DFT in our DFT code, at the one k-point (¼, ¼, ¼) and at the film's own fixed lattice. r²SCAN found the structures, with the middle of a smooth cutoff at 330 eV in the searches and then at 540 eV. HSE06, DD-PBE0 and HISS are single points at those structures, at 510 eV. DD-PBE0 has 1/ε∞ = 0.252 of exact exchange, by the film's calculated ε∞, and HISS is a double range-separated hybrid. An even number of electrons was relaxed without spin, and then tested for a lower magnetic state in r²SCAN, but not in the hybrids. \"HSE06, relaxed\" is no single point, but has each structure converged again in HSE06. At each charge DFT relaxed starting structures about the site. Where a first round of those gave a form of the wanted sort, with an even number of electrons, a learned potential proposed more. The lowest form of that sort was taken, which needn't be the lowest in the cell. Where hops were searched, it then settled, step by step, into any lower minimum that it reaches with its charge kept, either over less than 0.2 eV or, if that minimum is no hop away, by a way no higher than its lowest hop. The film wasn't annealed about it. Only whole, neutral N₂ was searched. The first starts lay within about 3.5 Å of the chosen O, and were followed wherever they relaxed to. No dispersion correction was added, which would lower a molecule's energy in the film. Its turning and rattling are treated as harmonic vibrations, which is crude in a wide void. A hop moves the defect by over 1.5 Å, or changes which anions are bonded to each other. It keeps its charge all the way, and in r²SCAN has a barrier back of at least 0.15 eV. Ways on which the charge leaves for a band weren't aimed at, and don't count. A hop may only cross the void that it's in, and leaving that can take several times as much, so the lowest doesn't show how mobile it is. It starts beside its cell's widest void, so the barriers to leaving that are probably higher than those between narrower places. A hop's barrier is r²SCAN's highest saddle over the start, with no zero-point energy or correction for images. Where it has several, those within 0.1 eV of that one were tested too, and some lower ones, as where its prefactor is large. Its rate adds the waiting time over any of them that lengthens the wait by a quarter or more in some method. An untested one may still be the slowest. A rate is along that one way, and counts no time in any minimum but the start. A hop's end may fall further. A single hop may be undone, so these aren't the activation energies of diffusion. Climbing-image nudged elastic bands (NEBs) ran towards the likeliest neighbouring minima. A saddle was sought at each hump, and any that converged was relaxed down both sides, until saddles, or NEBs with no hump, joined the two ends, or a few rounds had run. The lowest hops found are given, with each sort of end in turn. Rates are from harmonic transition-state theory with quantum modes and no thermal expansion, times Skodje and Truhlar's tunnelling factor for a parabolic barrier. A prefactor is one saddle's rate divided by exp(−barrier/kT), so it includes the zero-point energy, which the barrier leaves out. Every method's rate has r²SCAN's prefactor, in which any other mode within 15 cm⁻¹ of zero counts as 15. The modes are the whole cell's, at the lower cutoff. Structures and charges are r²SCAN's. A way that was still unjoined after a few rounds of NEBs was dropped, unless those put it under every joined hop, in which case more were run. In, Ga and Zn count as bonded to O, F or N within 2.65, 2.35 and 2.5 Å, and to Cl within 0.35 more. Two anions are bonded within 2.1 Å, or 2.3 with Cl. A metal's count of O leaves out an added O₂. Its bond to O is broken or made if it passes that length by 0.15 Å on both sides.", "film's_making": "The film is modelled by 7 cubic, periodic and stoichiometric cells of 153 atoms, with no surface and no hydrogen of their own. A learned potential cooled each from a melt, at 30 K/ps from 1,900 to 700 K, at no pressure. Most compositions were cooled more slowly, but those like this one then tend to crystallise. 3 more of this film's cells were dropped for beginning to crystallise. r²SCAN relaxed the cells to zero pressure, though a cube keeps a shear stress of about 1 GPa, and aged them: it put a vacancy (neutral, and +2) or a proton at each O, or a hydride beside each metal atom, relaxed, undid that and relaxed again, and kept any form that was over 0.04 eV lower with no O–O or metal–metal bond. A wider search can still find lower ones. A sputtered or ALD film isn't made so, and its structure may differ.", "known_errors": "At 14 sites of seven such defects in two compositions, r²SCAN's search was repeated with about twice the starts and paths. Two, of F and Cl in an O's place, found lower starts and hadn't ended. Of the others' 14 lowest barriers, eight stayed within 0.05 eV, and six fell, by 3 to 23%, so a lower hop is often missed. Converged again in cells four times as large, in r²SCAN at the lower cutoff, 13 barriers moved by 0.06 eV (root mean square; 4% of their mean), and one of them by about 20%. Another, which moves 26 atoms, didn't converge there. At the same structures, 94 r²SCAN barriers, none of them O₂'s, differed in VASP by 0.05 eV (root mean square; 4% of their mean), and the oxide ion's by 9%. Against the RPA at the same structures, 131 barriers of F, Cl, N₂ and the oxide ion differed by 8% in r²SCAN, 4% in HSE06, 5% in DD-PBE0 and 14% in HISS (root mean squares, over their mean of 1.3 eV). These defects' prefactors weren't tested, and nor was the harmonic approximation.", "lab_check": "We know of no measured barrier or rate that is surely this defect's, so these values are unchecked.", "cell": {"atoms": "In18 Zn54 O81", "side_Å": 12.4, "film's_density_g/cm³": 6.03}, "site": "cell 5, site 95, an O that was chosen beside its cell's widest void", "charges": [{"charge": "0", "start": {"it_is": "an N₂ molecule", "bonds": ["N–N at 1.098 Å"], "its_anions": [{"atom": "N", "its_metals_(and_how_many_O_each_has)": "none", "Bader_charge_e": -0.07}, {"atom": "N", "its_metals_(and_how_many_O_each_has)": "Zn at 2.27 Å (4 O)", "Bader_charge_e": -0.07}]}, "search": "24 relaxations at neighbouring places, 18 NEBs and 15 saddles, some of which may be the same", "hops": [{"hop": "N₂ moves to another place", "its_move_Å": 3.15, "saddles_on_the_way": 2, "film's_change": {"furthest_move": "N by 3.51 Å", "move_over_0.5_Å": "2 N, 3 Zn and 6 O", "bonds_broken": "2 In–O and 5 Zn–O", "bonds_made": "1 In–O and 6 Zn–O"}, "saddle": {"its_unstable_mode_moves_most": "Zn", "bonds": ["N–N at 1.098 Å"], "its_anions": [{"atom": "N", "its_metals_(and_how_many_O_each_has)": "Zn at 2.31 Å (2 O)", "Bader_charge_e": -0.08}, {"atom": "N", "its_metals_(and_how_many_O_each_has)": "Zn at 2.36 Å (4 O)", "Bader_charge_e": -0.05}], "moving_O's_metals": "Zn at 1.90 Å (4 O), Zn at 1.92 Å (4 O), Zn at 1.98 Å (4 O)", "atoms_within_3.5_Å_of_the_moving_O_xyz": "O 0.00 0.00 0.00; Zn -1.32 0.01 -1.36; Zn 1.47 -1.01 -0.70; Zn 0.27 1.96 0.18; Zn -2.01 -2.06 0.24; O -0.66 0.91 -2.90; O 0.07 2.53 2.06; Zn 1.29 0.69 -2.96; O 2.73 0.01 -1.92; O 2.85 -1.74 0.53; O -1.58 -1.66 -2.51; O 2.10 2.65 -0.33; O 1.33 -2.44 -2.12", "imaginary_wavenumber_cm⁻¹": 57}, "end": {"it_is": "an N₂ molecule", "bonds": ["N–N at 1.098 Å"], "its_anions": [{"atom": "N", "its_metals_(and_how_many_O_each_has)": "Zn at 2.20 Å (3 O)", "Bader_charge_e": -0.1}, {"atom": "N", "its_metals_(and_how_many_O_each_has)": "Zn at 2.35 Å (4 O)", "Bader_charge_e": -0.03}]}, "end_over_the_start_eV": {"r²SCAN": 0.88, "HSE06": 0.97, "DD-PBE0": 0.97, "HISS": 1.08, "HSE06, relaxed": 0.95}, "barrier_eV": {"r²SCAN": 1.1, "HSE06": 1.22, "DD-PBE0": 1.22, "HISS": 1.34, "HSE06, relaxed": 1.21}, "barrier's_range_across_methods": {"eV": 0.24, "percent_of_their_mean": 20}, "repeats": [{"method": "Exact exchange with RPA correlation in our DFT code, on r²SCAN's orbitals, with a screening cutoff of 200 eV and at the same k-point and structures. The program warns of so coarse a mesh, but in one InGaZnO₄ cell a 2×2×2 one moved a level and two barriers of vacancies or H by under 0.01 eV (about 1% of a barrier).", "barrier_eV": 1.25}], "zero-point_change_eV": -0.02, "rates": {"100 °C": {"prefactor_THz": 7.5, "log10_of_the_rate_per_second": {"r²SCAN": -1.9, "HSE06": -3.6, "DD-PBE0": -3.6, "HISS": -5.2, "HSE06, relaxed": -3.5}, "range_in_decades": 3.2}, "250 °C": {"prefactor_THz": 7.3, "log10_of_the_rate_per_second": {"r²SCAN": 2.3, "HSE06": 1.1, "DD-PBE0": 1.1, "HISS": 0.0, "HSE06, relaxed": 1.2}, "range_in_decades": 2.3}, "400 °C": {"prefactor_THz": 7.2, "log10_of_the_rate_per_second": {"r²SCAN": 4.6, "HSE06": 3.7, "DD-PBE0": 3.7, "HISS": 2.9, "HSE06, relaxed": 3.8}, "range_in_decades": 1.8}}}], "barriers_of_the_other_hops_that_were_found,_in_r²SCAN_at_the_lower_cutoff_eV": [2.32, 2.6], "notes": ["While its hops were searched, it settled 0.14 eV under the first search's lowest form, in r²SCAN, and they start from there."]}], "note_on_the_runs": "A run of rough relaxations has up to four, with the time of all and the steps of the longest.", "run_times": ["rough r²SCAN relaxations of a search, in our DFT code, 6 runs (155 atoms): 494 to 751 s each on 4 vCPUs (AMD EPYC).", "rough r²SCAN bands, with their saddles and descents, in our DFT code, 18 runs (155 atoms): 153 to 2,893 s each on 4 vCPUs (AMD EPYC, Intel Xeon).", "r²SCAN saddle search and single point, in our DFT code (155 atoms): 286 s on 8 vCPUs (AMD EPYC).", "single points in HSE06, DD-PBE0, HISS, with the search for lower states, in our DFT code, 2 runs (155 atoms): 36 to 39 s each on one H100.", "HSE06 saddle search and single point, in our DFT code (155 atoms): 27 s on one H100.", "r²SCAN relaxation and single point, in our DFT code (155 atoms): 265 s on 8 vCPUs (Intel Xeon).", "HSE06 relaxation and single point, in our DFT code (155 atoms): 22 s on one H100.", "the whole cell's rough r²SCAN force constants, by finite differences, in our DFT code, 2 runs (155 atoms): 167 to 175 s each on one H100.", "single point with r²SCAN, then the RPA, in our DFT code, 2 runs (155 atoms): 73 to 75 s each on one H100."]}